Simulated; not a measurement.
{"series": "OH replaced by Br, on AlN(10-10), with one OH on each top Al and one H on each top N", "what_changes": "the coverage", "about": "These values are gathered from the members' own records, and the series may have further members that aren't given here. A pair of members is compared in the methods that have both. The methods disagree on it if two put it in opposite orders, each by more than any stated margin, and it's otherwise too close to tell if one is within that margin. Signs are counted likewise. A percentage is null where the mean size is within the margin. Agreement between methods doesn't show that they're right.", "quantities": [{"quantity": "the mean energy of OH(surface) + HBr(g) → Br(surface) + H₂O(g), in eV", "methods_and_checks": ["r²SCAN+rVV10, on the lowest structures that a search on learned potentials and DFT's relaxations found. A mean or a change counts from the starting surface. RPBE, rev-vdW-DF2 and HSE06 are single points on the r²SCAN+rVV10 structures and lattice, and of those only rev-vdW-DF2 has dispersion. The cell keeps the untreated lattice, so a modified layer can be strained. Energies have no zero-point, thermal or spin–orbit terms, and none is a barrier. These values haven't been checked against measurements. "], "members": [{"member": "1.1 per nm², or 1/6 for each (1×1) cell of the unreconstructed face", "note": "The added atoms lie on the surface, and break none of its back bonds. Its own record lists a doubt.", "r²SCAN+rVV10": -0.18, "RPBE": -0.06, "rev-vdW-DF2": -0.15, "HSE06": -0.15}, {"member": "2.2 per nm², or 1/3 for each (1×1) cell of the unreconstructed face", "note": "The added atoms lie on the surface, and break none of its back bonds. Its own record lists a doubt.", "r²SCAN+rVV10": -0.14, "RPBE": -0.01, "rev-vdW-DF2": -0.11, "HSE06": -0.11}, {"member": "4.3 per nm², or 2/3 for each (1×1) cell of the unreconstructed face", "note": "The added atoms lie on the surface, and break none of its back bonds. Its own record lists a doubt.", "r²SCAN+rVV10": -0.01, "RPBE": 0.12, "rev-vdW-DF2": 0.02, "HSE06": 0.02}, {"member": "6.5 per nm², or 1 for each (1×1) cell of the unreconstructed face", "note": "The added atoms lie on the surface, and break none of its back bonds. Its own record lists a doubt.", "r²SCAN+rVV10": 0.15, "RPBE": 0.28, "rev-vdW-DF2": 0.17, "HSE06": 0.18}], "agreement": {"margin": 0.03, "all methods": {"on_each_member's_sign": {"agree": 2, "disagree": 0, "too_close_to_tell": 2}, "on_each_pair's_order": {"agree": 6, "disagree": 0}}, "RPBE against r²SCAN+rVV10": {"on_each_member's_sign": {"agree": 2, "disagree": 0, "too_close_to_tell": 2}, "on_each_pair's_order": {"agree": 6, "disagree": 0}, "mean_difference": 0.128, "mean_absolute_difference_as_percent_of_the_mean_size": 106.2, "mean_absolute_difference_in_changes_between_members_as_percent_of_their_mean_size": 2.7}, "rev-vdW-DF2 against r²SCAN+rVV10": {"on_each_member's_sign": {"agree": 3, "disagree": 0, "too_close_to_tell": 1}, "on_each_pair's_order": {"agree": 6, "disagree": 0}, "mean_difference": 0.0275, "mean_absolute_difference_as_percent_of_the_mean_size": 22.9, "mean_absolute_difference_in_changes_between_members_as_percent_of_their_mean_size": 2.7}, "HSE06 against r²SCAN+rVV10": {"on_each_member's_sign": {"agree": 3, "disagree": 0, "too_close_to_tell": 1}, "on_each_pair's_order": {"agree": 6, "disagree": 0}, "mean_difference": 0.03, "mean_absolute_difference_as_percent_of_the_mean_size": 25.0, "mean_absolute_difference_in_changes_between_members_as_percent_of_their_mean_size": 0.0}}}, {"quantity": "the rise of the vacuum level over the slab's inside, in eV", "methods_and_checks": ["r²SCAN+rVV10, on the lowest structures that a search on learned potentials and DFT's relaxations found. A mean or a change counts from the starting surface. RPBE, rev-vdW-DF2 and HSE06 are single points on the r²SCAN+rVV10 structures and lattice, and of those only rev-vdW-DF2 has dispersion. The cell keeps the untreated lattice, so a modified layer can be strained. Energies have no zero-point, thermal or spin–orbit terms, and none is a barrier. These values haven't been checked against measurements. "], "members": [{"member": "1.1 per nm², or 1/6 for each (1×1) cell of the unreconstructed face", "note": "Its own record lists a doubt.", "r²SCAN+rVV10": 0.37, "RPBE": 0.35, "rev-vdW-DF2": 0.34, "HSE06": 0.37}, {"member": "2.2 per nm², or 1/3 for each (1×1) cell of the unreconstructed face", "note": "Its own record lists a doubt.", "r²SCAN+rVV10": 0.65, "RPBE": 0.61, "rev-vdW-DF2": 0.6, "HSE06": 0.65}, {"member": "4.3 per nm², or 2/3 for each (1×1) cell of the unreconstructed face", "note": "Its own record lists a doubt.", "r²SCAN+rVV10": 1.04, "RPBE": 0.96, "rev-vdW-DF2": 0.95, "HSE06": 1.03}, {"member": "6.5 per nm², or 1 for each (1×1) cell of the unreconstructed face", "note": "Its own record lists a doubt.", "r²SCAN+rVV10": 1.45, "RPBE": 1.33, "rev-vdW-DF2": 1.33, "HSE06": 1.43}], "agreement": {"margin": 0.03, "all methods": {"on_each_member's_sign": {"agree": 4, "disagree": 0}, "on_each_pair's_order": {"agree": 6, "disagree": 0}}, "RPBE against r²SCAN+rVV10": {"on_each_member's_sign": {"agree": 4, "disagree": 0}, "on_each_pair's_order": {"agree": 6, "disagree": 0}, "mean_difference": -0.065, "mean_absolute_difference_as_percent_of_the_mean_size": 7.4, "mean_absolute_difference_in_changes_between_members_as_percent_of_their_mean_size": 9.4}, "rev-vdW-DF2 against r²SCAN+rVV10": {"on_each_member's_sign": {"agree": 4, "disagree": 0}, "on_each_pair's_order": {"agree": 6, "disagree": 0}, "mean_difference": -0.0725, "mean_absolute_difference_as_percent_of_the_mean_size": 8.3, "mean_absolute_difference_in_changes_between_members_as_percent_of_their_mean_size": 8.5}, "HSE06 against r²SCAN+rVV10": {"on_each_member's_sign": {"agree": 4, "disagree": 0}, "on_each_pair's_order": {"agree": 6, "disagree": 0}, "mean_difference": -0.0075, "mean_absolute_difference_as_percent_of_the_mean_size": 0.9, "mean_absolute_difference_in_changes_between_members_as_percent_of_their_mean_size": 1.9}}}, {"quantity": "the energy to take off AlBr₃(g), in eV", "methods_and_checks": ["r²SCAN+rVV10. Each value is one local removal from the lowest structure that a search found, with ligands from within 5 Å. What stays behind was only relaxed, so a value is an upper bound, and can jump by several eV between members with the atom that was within reach and how well its hole heals. All the methods share those structures, so their agreement doesn't make such a jump a trend in etching. None has been checked against a measurement. RPBE, rev-vdW-DF2 and HSE06 are single points on the r²SCAN+rVV10 structures and lattice, and of those only rev-vdW-DF2 has dispersion. The cell keeps the untreated lattice, so a modified layer can be strained. Energies have no zero-point, thermal or spin–orbit terms, and none is a barrier."], "members": [{"member": "4.3 per nm², or 2/3 for each (1×1) cell of the unreconstructed face", "note": "Bonds cut: 3 Al–N and 2 Al–Br. It had 1 of its 3 ligands, and took 2 from other atoms. Its own record lists a doubt.", "r²SCAN+rVV10": 6.83, "RPBE": 4.47, "rev-vdW-DF2": 6.31, "HSE06": 5.86}, {"member": "6.5 per nm², or 1 for each (1×1) cell of the unreconstructed face", "note": "Bonds cut: 2 Al–Br and 3 Al–N. It had 1 of its 3 ligands, and took 2 from other atoms. Its own record lists a doubt.", "r²SCAN+rVV10": 4.63, "RPBE": 2.13, "rev-vdW-DF2": 4.17, "HSE06": 3.67}], "agreement": {"margin": 0.03, "all methods": {"on_each_member's_sign": {"agree": 2, "disagree": 0}, "on_each_pair's_order": {"agree": 1, "disagree": 0}}, "RPBE against r²SCAN+rVV10": {"on_each_member's_sign": {"agree": 2, "disagree": 0}, "on_each_pair's_order": {"agree": 1, "disagree": 0}, "mean_difference": -2.43, "mean_absolute_difference_as_percent_of_the_mean_size": 42.4, "mean_absolute_difference_in_changes_between_members_as_percent_of_their_mean_size": 6.4}, "rev-vdW-DF2 against r²SCAN+rVV10": {"on_each_member's_sign": {"agree": 2, "disagree": 0}, "on_each_pair's_order": {"agree": 1, "disagree": 0}, "mean_difference": -0.49, "mean_absolute_difference_as_percent_of_the_mean_size": 8.6, "mean_absolute_difference_in_changes_between_members_as_percent_of_their_mean_size": 2.7}, "HSE06 against r²SCAN+rVV10": {"on_each_member's_sign": {"agree": 2, "disagree": 0}, "on_each_pair's_order": {"agree": 1, "disagree": 0}, "mean_difference": -0.965, "mean_absolute_difference_as_percent_of_the_mean_size": 16.8, "mean_absolute_difference_in_changes_between_members_as_percent_of_their_mean_size": 0.5}}}]}